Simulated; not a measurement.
{"material": "amorphous SiO₂ on Si(001), slab 2 of 3", "what": "A dielectric film's permittivity, and the inverse capacitance of its ideal interface, calculated in r²SCAN+rVV10", "check_against_measurements": "Neither the interface capacitance nor the permittivity was checked against measurements on such a channel. On six capacitors the same method's interface capacitance failed its check, doing worse than guessing. So it is only this model interface's, and shouldn't be taken for a real device's.", "starting_cell": "A slab has 20 Å of the channel, at r²SCAN's lattice from VASP, under 15 Å of the insulator, in a cell of 59 Å² with vacuum on both sides. Hydrogen closes the channel's back, and one of its deep planes is held. The film is one small network of tetrahedra, which stands in for the glass but repeats with the cell. Its own bonds all join a cation to an anion, hydrogen closes its top, and the interface is abrupt, with no interlayer. By our own rule, the channel's 8 cut bonds go to the film's anions. 16 networks were annealed by switching bonds under a model of springs. The learned potential PET-MAD relaxed 12 of low energy, of which 12 kept their bonds. r²SCAN in our DFT code (PAW, 500 eV) relaxed the lowest 3 of those to 0.04 eV/Å. The runs that made it aren't among those below.", "relaxation": "r²SCAN+rVV10 in our DFT code relaxed that cell again, to 0.01 eV/Å, on r²SCAN's lattice, at which it leaves the channel in slight tension (about 0.6% in Ge), with no spin and with only its lowest 3 Å held. No atom moved more than 0.75 Å. It wasn't searched for unstable modes.", "warnings": ["The channel is only about 2 to 3 nm thick, so it is a quantum well and not a wafer's inversion layer. The inverse capacitance includes the carriers' depth in it, and so depends on its thickness, on their sign and density, and on whether the interface holds them. In many such cells they spread through the whole well.", "The k-mesh is too coarse to resolve the subbands away from Γ, or any other valleys, and there is no spin–orbit coupling. Neither effect was tested.", "So small a cell of a glass gives only rough values."], "definitions": "The permittivity is along the film's normal. For a film of thickness t, 1/C per area is t/(ε ε₀) plus this one interface's inverse capacitance, and a capacitor's other interface adds its own. t counts from an arbitrary plane between the two sides, at the height 27.98 Å in the structure below, and each Å by which that plane is moved into the film adds 11.29/ε m²/F. A negative value only means that the film acts thinner than t. The added oxide thickness is the same quantity in Å of SiO₂. The channel's quantum capacitance is left out, and is a further term in series, which can be far larger.", "with_relaxed_ions": {"method": "r²SCAN+rVV10, on 4×4 k-points with 0.026 eV of Fermi–Dirac smearing. A charged sheet over the film draws in 3×10¹² electrons per cm², and the values come from a straight line through the potential's change in the film. The ions relax in its field, at 0 K, with the film free along its normal and in shear but clamped in its plane. Constant forces cancel those that the first relaxation left.", "program": "Our DFT code (PAW, 500 eV)", "known_error": "The inverse capacitance depends on the model by several m²/F. Two of CaF₂ on Si(111), with 20 and 30 Å of Si, differ by 3.2. Four of SiO₂ on Si(001), with different bonding, were nearly 5 apart in a trial, which missed our bar of 2.9. The permittivity's error is unknown here. In thicker, unstrained crystalline films on metals it was a median of 4% from measurements, but four of five above 30 were 18 to 110% too high.", "warnings": ["Some of these results are doubtful; see the notes after them."], "why_null": "The film is too thin or uneven for one permittivity, which varies by 17% in its middle. The inverse capacitance's own estimated error is 3.9 m²/F.", "errors_from_the_lines_bend_and_any_leak_alone": {"permittivity": 0.7, "inverse_capacitance_m2_per_F": 4.0}, "static_permittivity": null, "inverse_interface_capacitance_m2_per_F": null, "added_oxide_thickness_A": null, "notes_on_the_results": {"warnings": ["The gate stack's results may be inaccurate because the permittivity varies by 16.5% near the middle of the film. Use a thicker film of one material."]}}, "with_frozen_ions": {"method": "r²SCAN+rVV10, on 4×4 k-points with 0.026 eV of Fermi–Dirac smearing. A charged sheet over the film draws in 3×10¹² electrons per cm², and the values come from a straight line through the potential's change in the film. The ions are frozen.", "program": "Our DFT code (PAW, 500 eV)", "known_error": "The inverse capacitance depends on the model by several m²/F. Two of CaF₂ on Si(111), with 20 and 30 Å of Si, differ by 3.2. Four of SiO₂ on Si(001), with different bonding, were nearly 5 apart in a trial, which missed our bar of 2.9. The permittivity's error is unknown here. In thicker, unstrained crystalline films on metals it was 5% too high on average.", "warnings": ["Some of these results are doubtful; see the notes after them."], "why_null": "The film is too thin or uneven for one permittivity, which varies by 9% in its middle. The inverse capacitance's own estimated error is 3.6 m²/F.", "errors_from_the_lines_bend_and_any_leak_alone": {"permittivity": 0.2, "inverse_capacitance_m2_per_F": 4.0}, "electronic_permittivity": null, "inverse_interface_capacitance_m2_per_F": null, "added_oxide_thickness_A": null, "notes_on_the_results": {"warnings": ["The gate stack's results may be inaccurate because the permittivity varies by 8.8% near the middle of the film. Use a thicker film of one material."]}}, "structure": {"about": "As relaxed above.", "cell_in_the_plane_A": [[7.693, 0.0], [0.0, 7.693]], "symbols": "Si Si Si Si Si Si Si Si Si Si Si Si Si Si Si Si Si Si Si Si Si Si Si Si Si Si Si Si Si Si Si Si Si Si Si Si Si Si Si Si Si Si Si Si Si Si Si Si Si Si Si Si Si Si Si Si Si Si Si Si Si Si Si Si H H H H H H H H Si Si Si Si Si Si Si Si Si Si Si Si Si Si Si Si Si Si Si O O O O O O O O O O O O O O O O O O O O O O O O O O O O O O O O O O O O O O O O H H H H", "positions_A": "0.36 3.90 27.67; 7.35 7.66 27.70; 4.20 7.66 27.75; 3.50 3.85 27.73; 0.02 5.79 26.33; 7.69 1.93 26.44; 3.85 5.76 26.41; 3.85 1.91 26.45; 1.95 5.82 25.01; 1.93 1.88 25.07; 5.76 5.73 25.03; 5.76 1.96 25.07; 1.93 3.84 23.73; 1.94 7.71 23.64; 5.77 7.70 23.73; 5.76 3.83 23.66; 0.02 3.84 22.34; 7.68 7.70 22.34; 3.87 7.71 22.32; 3.83 3.84 22.33; 7.70 5.77 20.99; 7.70 1.92 20.97; 3.85 5.77 20.98; 3.85 1.93 20.96; 1.92 5.78 19.62; 1.92 1.92 19.61; 5.77 5.76 19.62; 5.78 1.93 19.61; 1.92 3.85 18.26; 1.92 7.69 18.26; 5.77 7.69 18.26; 5.77 3.85 18.25; 7.70 3.85 16.90; 7.69 7.69 16.90; 3.85 7.69 16.90; 3.85 3.85 16.90; 7.69 5.77 15.54; 7.69 1.92 15.54; 3.85 5.77 15.54; 3.85 1.92 15.55; 1.92 5.77 14.18; 1.92 1.92 14.19; 5.77 5.77 14.18; 5.77 1.92 14.19; 1.92 3.85 12.83; 1.92 7.69 12.83; 5.77 7.69 12.83; 5.77 3.85 12.83; 0.00 3.85 11.47; 0.00 7.69 11.47; 3.85 7.69 11.47; 3.84 3.85 11.47; 0.00 5.77 10.11; 0.00 1.92 10.11; 3.84 5.77 10.11; 3.84 1.92 10.11; 1.92 5.77 8.76; 1.92 1.92 8.76; 5.77 5.77 8.76; 5.77 1.92 8.76; 1.92 3.85 7.41; 1.92 0.00 7.41; 5.77 0.00 7.41; 5.77 3.85 7.41; 0.80 3.85 6.50; 3.05 3.85 6.50; 0.80 0.00 6.50; 3.05 0.00 6.50; 4.64 0.00 6.50; 6.90 0.00 6.50; 4.64 3.85 6.50; 6.90 3.85 6.50; 6.10 1.28 31.67; 7.49 4.45 39.56; 1.49 5.27 32.06; 5.56 2.16 40.59; 1.30 2.21 32.03; 2.45 4.84 41.04; 7.04 7.40 39.35; 3.54 2.40 42.75; 6.23 5.95 32.11; 3.70 1.49 33.74; 1.82 0.10 37.76; 7.56 4.45 36.36; 5.81 3.72 29.88; 3.77 6.09 34.07; 3.90 2.46 38.11; 5.68 2.16 35.78; 2.82 5.06 36.74; 6.98 7.34 36.38; 1.92 7.60 29.96; 3.83 5.43 35.54; 2.80 3.72 42.16; 0.81 0.18 36.48; 3.43 3.94 37.72; 5.30 2.19 37.34; 1.45 4.50 36.08; 7.33 4.30 37.95; 3.44 7.66 34.23; 0.61 7.60 29.01; 4.22 2.34 39.68; 1.92 3.87 28.21; 4.42 3.90 29.08; 2.59 6.37 37.67; 5.95 2.17 30.33; 0.04 5.72 32.65; 6.92 5.84 35.81; 5.05 2.23 42.11; 2.61 5.37 33.21; 6.35 7.33 37.88; 0.91 0.14 39.11; 1.35 4.26 39.97; 4.78 1.54 32.55; 6.98 5.93 40.01; 6.18 7.39 31.35; 7.08 4.07 28.96; 6.60 3.35 40.29; 5.78 7.62 28.20; 7.47 1.77 32.42; 6.28 0.74 40.30; 2.81 1.35 37.70; 5.20 5.92 33.35; 4.33 2.41 34.92; 6.85 3.24 35.54; 1.91 6.25 30.84; 2.27 2.10 33.32; 1.86 1.23 30.88; 6.19 0.66 35.41; 3.29 7.64 29.11; 1.35 3.75 31.52; 5.80 4.74 31.12; 3.71 2.57 44.20; 1.85 6.00 41.74; 2.74 1.21 42.42; 3.67 5.21 40.30"}, "run_times": ["r²SCAN+rVV10 relaxation of the stack in our DFT code (135 atoms): 439 s on 16 vCPUs (AMD EPYC).", "r²SCAN+rVV10 gating of the stack with frozen ions in our DFT code (135 atoms): 499 s on 16 vCPUs (Intel Xeon).", "r²SCAN+rVV10 gating of the stack with relaxed ions in our DFT code (135 atoms): 1,548 s on 32 vCPUs (AMD EPYC)."]}